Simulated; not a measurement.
{"title": "Ordered monolayers of R–CH=CH₂ (R = octyl) on Si(100)-(2×1), with one H on each dimer atom", "method": "Plane-wave PAW DFT in VASP 6.6.1, at 0 K with no vibrations. rev-vdW-DF2 relaxed the structures, and r²SCAN+rVV10, optB88-vdW and BEEF-vdW are single points on those. The three vdW-DFs use VASP's recommended PAW datasets at 500 eV, and r²SCAN+rVV10 harder ones at 600 eV. The single points have real-space projectors, a dipole correction and on a metal a finer mesh of k-points than the relaxations. Smearing is Gaussian, of 0.15 eV on a metal and otherwise 0.03, and energies are extrapolated to none. At each density, rigid molecules with extended chains were packed from random starts, the learned potential PET-MAD-S with D3 relaxed and varied the best of those, and DFT relaxed the lowest few. The free molecule is the lowest of up to four conformers, with its chain extended.", "known_errors": "This kind of calculation missed our marks against measured monolayers, each of which was compared at its measured density, or else at the one with the lowest energy per molecule. For 33 layers the change of work function was off by 0.5 to 0.6 eV (69 to 87%, by the functional), mostly too negative, which is about as poor as guessing one value. Only 8 of those were measured from a clean face, and there rev-vdW-DF2 was off by 0.4 eV (56%). The tilts of 22 were off by 23° (109%), mostly too large. The thicknesses of 13 were off by 18%, and the densities of 18 by 19%, both mostly too small. The energies are unchecked. A second, harder search of 55 random layers found a packing over 0.1 eV lower for 3 of them, by up to 0.3 eV (16%). It moved their changes of work function, which depend strongly on the packing, by about 0.14 eV (12%) on average, and by up to 1.6 eV. Finer k-points moved 16 layers' energies by at most 0.02 eV (0.3% on average). The layer is a perfect crystal with at most three molecules in its cell, on a flat face. So small a cell can space the heads unevenly, which overstates a layer's crowding. A real layer has disordered chains, domains and pinholes, and may rebuild the face, as thiolates do on Cu, Ag and Au by binding adatoms. The search started from the stated form of the head, with acidic protons free to move, so another form may be lower. No barrier to forming the layer, or to its falling apart, was calculated. The energies leave out the entropy that a gas loses on binding, and any solvent, so they don't by themselves say which density forms. ", "face": {"name": "Si(100)-(2×1), with one H on each dimer atom", "made": "The slab was cut from the bulk crystal, with 7 atomic layers and an H-capped back. The lowest 2 layers and their H are held. It keeps the lattice constants of r²SCAN+rVV10, and was relaxed again in each layer's own cell.", "caveat": "This is the flat monohydride, whereas a wafer that was last cleaned in HF is rougher and richer in H."}, "molecule": {"formula": "C₁₀H₂₀", "smiles": "C=CCCCCCCCC", "R": "octyl"}, "equation": "Si–H* + R–CH=CH₂ → Si–CH₂CH₂R*", "notation": "* marks what is on the face, and a negative energy is downhill from the clean face and the gas. A tilt is from the face's normal, and the thickness runs from the clean face's highest atom to each molecule's highest, both other than H, and is averaged over the cell's molecules. The change of work function is that of the vacuum level over the face, against that under the slab. It leaves out band bending.", "layers": [{"molecules_per_nm²": 3.38, "area_per_molecule_Å²": 29.5, "molecules_in_the_cell": 2, "k_points": "2×3", "energy_of_the_equation_per_molecule_eV": {"rev-vdW-DF2": -2.04, "r²SCAN+rVV10": -2.13, "optB88-vdW": -2.32, "BEEF-vdW": -1.58}, "energy_per_area_in_rev-vdW-DF2_eV_per_nm²": -6.9, "change_of_work_function_eV": {"rev-vdW-DF2": -0.71, "r²SCAN+rVV10": -0.7, "optB88-vdW": -0.71, "BEEF-vdW": -0.71}, "tilt_of_each_tail_degrees": [57, 57], "thickness_Å": 8.0, "gauche_bonds_within_the_cell's_tails": 0, "each_molecule's_bonds_to_the_face_Å": ["C–Si 1.92", "C–Si 1.92"], "packings_relaxed_with_the_potential": 80, "DFT's_other_packings_above_it_eV_per_molecule": [0.01, 0.06]}], "structure_of_one_layer": {"molecules_per_nm²": 3.38, "cell_Å": [[8.154, -2.718, 0.0], [5.436, 5.436, 0.0], [0.0, 0.0, 42.0]], "atoms_Å": ["Si -0.00 -0.00 1.93 held", "H 4.63 4.63 1.01 held", "H 0.81 0.81 1.01 held", "Si 5.44 0.00 1.93 held", "H 4.63 -0.80 1.00 held", "H 6.24 0.80 1.00 held", "Si 4.08 1.36 3.29 held", "Si 9.51 1.36 3.29 held", "Si 2.74 -0.02 4.66", "Si 8.13 0.02 4.65", "Si 4.08 -1.36 6.09", "Si 1.35 1.36 5.94", "Si 8.17 2.71 7.50", "Si -0.01 0.00 7.27", "Si 6.87 -1.43 8.78", "Si 4.03 1.43 8.73", "Si 11.38 2.20 10.02", "Si 2.22 0.52 9.93", "H 2.58 0.20 11.35", "Si 2.72 2.72 1.93 held", "H 1.91 1.91 1.01 held", "H 3.52 3.52 1.01 held", "Si 8.15 2.72 1.93 held", "H 7.35 1.91 1.00 held", "H 8.96 3.52 1.00 held", "Si 6.79 4.08 3.29 held", "Si 6.79 -1.36 3.29 held", "Si 5.46 2.69 4.66", "Si 10.85 2.74 4.65", "Si 6.80 1.36 6.10", "Si 4.07 4.08 5.94", "Si 5.45 -0.01 7.50", "Si 2.71 2.72 7.26", "Si 9.59 1.28 8.79", "Si 6.74 4.15 8.73", "Si 8.66 -0.52 10.02", "Si 4.94 3.24 9.93", "H 5.30 2.92 11.35", "C 8.18 -0.29 11.86", "C 6.89 0.51 12.06", "C 6.34 0.47 13.49", "C 5.05 1.28 13.65", "C 4.42 1.25 15.04", "C 3.14 2.08 15.11", "C 2.51 2.12 16.50", "C 1.22 2.93 16.56", "C 0.60 3.00 17.96", "C -0.72 3.76 17.99", "H 8.07 -1.31 12.27", "H 9.02 0.17 12.41", "H 7.05 1.56 11.76", "H 6.10 0.13 11.37", "H 7.11 0.84 14.20", "H 6.16 -0.58 13.79", "H 5.26 2.33 13.38", "H 4.31 0.93 12.90", "H 5.15 1.62 15.78", "H 4.20 0.20 15.32", "H 2.41 1.69 14.38", "H 3.36 3.12 14.78", "H 3.24 2.54 17.22", "H 2.32 1.09 16.85", "H 0.48 2.49 15.86", "H 1.40 3.96 16.19", "H 0.45 1.97 18.33", "H 1.32 3.47 18.66", "H -1.17 3.75 19.00", "H -1.45 3.31 17.30", "H -0.59 4.81 17.70", "C 10.90 2.43 11.86", "C 9.61 3.22 12.07", "C 9.06 3.18 13.50", "C 7.77 4.00 13.65", "C 7.14 3.97 15.04", "C 5.86 4.80 15.11", "C 5.23 4.84 16.50", "C 3.93 5.65 16.56", "C 3.31 5.72 17.95", "C 1.99 6.48 17.99", "H 10.79 1.40 12.27", "H 11.74 2.88 12.41", "H 9.77 4.27 11.77", "H 8.82 2.85 11.38", "H 9.83 3.56 14.20", "H 8.87 2.13 13.79", "H 7.98 5.05 13.38", "H 7.03 3.65 12.90", "H 7.87 4.34 15.78", "H 6.92 2.92 15.33", "H 5.12 4.41 14.38", "H 6.08 5.84 14.78", "H 5.96 5.27 17.22", "H 5.03 3.81 16.85", "H 3.20 5.21 15.85", "H 4.12 6.68 16.19", "H 3.16 4.69 18.33", "H 4.03 6.19 18.65", "H 1.53 6.47 18.99", "H 1.26 6.04 17.28", "H 2.12 7.53 17.69"]}, "run_times": ["rev-vdW-DF2 relaxation of a molecule in VASP, with the learned potential PET-MAD-S choosing the steps, 2 runs (30 atoms): 286 to 336 s each on 32 vCPUs (AMD EPYC).", "single points of a molecule in VASP, in rev-vdW-DF2, optB88-vdW, BEEF-vdW (30 atoms): 298 s on 32 vCPUs (AMD EPYC).", "single points of a molecule in VASP, in r²SCAN+rVV10 (30 atoms): 506 s on 32 vCPUs (AMD EPYC).", "search over packings with the learned potential PET-MAD-S and D3 (100 atoms): 1,119 s on 32 vCPUs (AMD EPYC).", "rev-vdW-DF2 relaxation in VASP, with the learned potential PET-MAD-S choosing the steps, 4 runs (100 atoms): 345 to 4,610 s each on 32 vCPUs (AMD EPYC).", "rev-vdW-DF2 relaxation in VASP, with the learned potential PET-MAD-S choosing the steps, 3 runs (40 atoms): 353 to 786 s each on 16 vCPUs (AMD EPYC).", "single points in VASP, in rev-vdW-DF2, optB88-vdW, BEEF-vdW (100 atoms): 485 s on 32 vCPUs (Intel Xeon).", "single points in VASP, in r²SCAN+rVV10, 2 runs (40 to 100 atoms): 236 to 357 s each on 32 vCPUs (Intel Xeon).", "single points in VASP, in rev-vdW-DF2, with spin (100 atoms): 315 s on 32 vCPUs (AMD EPYC).", "single points in VASP, in rev-vdW-DF2, optB88-vdW, BEEF-vdW (40 atoms): 417 s on 16 vCPUs (AMD EPYC)."]}